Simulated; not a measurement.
{"formula": "Ti2CuAl3", "space_group": "R-3m", "property": "a calculation that gave no result", "of": {"calculation": "a search for hops corrected by DFT", "settings": {"ion": "Al", "by": "interstitial", "directions": 3}}, "method": {"name": "a search for hops corrected by DFT, for the crystal as relaxed in r²SCAN", "program": "UPET 0.3.1, and the DFT code"}, "notes": ["The remaining notes are on the crystal's structure and ground state.", "r²SCAN can give a metal moments that are too large, or that the real one lacks, and can choose the wrong order."], "structure": {"cell": {"a": 5.152, "c": 11.84}, "sites": [["Ti", "6c", 0, 0, 0.379], ["Cu", "3a", 0, 0, 0], ["Al", "9d", 0.5, 0, 0.5]], "relaxed_in": "r²SCAN", "starting_structure": "a guess, made by putting other elements into another crystal's structure, and relaxing or resizing it with learned potentials"}, "ground_state": {"method": "r²SCAN", "program": "dft", "energy_above_hull_meV_per_atom": 0, "magnetic_order": "ferromagnetic"}, "notes_on_the_results": {"notes": ["No barrier is given for interstitial Al in all three directions, since one candidate hop's saddle wasn't reached or wasn't sought, and the learned potential's rough energy halfway along it, 0.50 eV in this supercell, leaves open that this hop gives a lower path, once 0.29 eV is allowed for that energy's error. The search ran in the learned potential PET-OMat, in a supercell of 48 atoms that repeats every 9.9 Å, with the crystal's lattice held. The interstitial is neutral, since the crystal is a metal. As the potential relaxes it in this supercell, without DFT, the interstitial can rest in several forms. Form A is at (0.06, 0.13, 0.00), with 1 Cu at 2.24 Å, 5 Al at 2.45 to 2.82 Å and 3 Ti at 2.58 to 2.83 Å (1 atom of Cu has moved 1.7 Å). Form B, which is 0.38 eV higher, is at (0.19, 0.39, 0.06), with 1 Cu at 2.27 Å, 1 Ti at 2.28 Å and 3 Al at 2.44 to 2.63 Å (1 atom of Ti has moved 1.0 Å). Energies are counted from the interstitial's lowest form, and the potential's values, in the same supercell, are in brackets. Those values, all of the potential's other figures below and the lengths of the hops come from structures that the potential relaxed and DFT didn't. The interstitial's hops calculated in r²SCAN are one from form A to form A, in which 2 atoms move together, by 2.47 and 2.47 Å, with its saddle at 0.34 eV (0.40); one from form A to form A, in which 2 atoms move together, by 2.74 and 2.74 Å, at 0.35 eV (0.41); one from form A to form A, in which 2 atoms move together, by 2.14 and 2.14 Å, at 0.36 eV (0.40); another from form A to form A, in which 2 atoms move together, by 2.74 and 2.74 Å, at 0.36 eV (0.41); one from form A to form B, of 1.37 Å, at 0.63 eV (0.53); one from form A to form B, in which 2 atoms move together, by 2.14 and 2.07 Å, at 0.63 eV (0.53). The potential's own energies, on structures that it relaxed and DFT didn't, give 0.40 eV in this supercell. Taken as they stand, DFT's give a path in all three directions at 0.35 eV. That figure fails a check, so it may be far off, and doesn't count as a value. As the potential relaxes it, form A has equivalent places 0.6 Å apart, which the search counts as one. No saddle was sought for the step between them, so if the path needs that step, the barrier may be higher. In the supercell the potential has 0.41 eV for the saddle that limits its own easiest path, and on the same structures, with no atom moved, a second potential, MACE-MPA-0, has 0.40 eV."]}, "run_times": {"this_calculation": ["The learned potential PET-OMat, relaxations and nudged elastic bands for an interstitial's hops, then single points of the smaller cell in MACE-MPA-0 (49 atoms, at least 28 paths, minima and saddles relaxed again with 289 atoms): 2.9 h on 16 vCPUs (AMD EPYC).", "The learned potential PET-OMat, finite-difference Hessian to precondition DFT's steps, 7 runs (49 atoms): 24 to 43 s each on 4 vCPUs, summing to 3.5 min.", "r²SCAN single point, 16 runs (49 atoms, 80 k-points, spin-polarised): 94 s to 6.4 min each on 16 vCPUs, summing to 48 min.", "Together these used 59 vCPU-hours."]}}